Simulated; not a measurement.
{"property": "nucleation of a metal on a surface: a small cluster", "metal": "Ti", "atoms": 3, "substrate": "TiN(111), with a full layer of NH in the places of the next N", "series": ["Ti clusters on TiN(111), with a full layer of NH in the places of the next N, by the number of atoms", "Clusters of 3 atoms on TiN(111), with a full layer of NH in the places of the next N, by the metal", "Clusters of 3 Ti atoms, by the substrate"], "slab": "The slab was cut from the bulk crystal, with 7 atomic layers, of which 4 are Ti. The lowest 3 are held at the bulk's places. A held layer of O covers its back. Its cell has 120 atoms. The full, ordered layer is an idealised ending.", "method": "Plane-wave PAW DFT, with a dipole correction, a 3×3 k-mesh and 0.15 eV of Gaussian smearing, from which the energies are extrapolated to none. r²SCAN+rVV10 (cutoff 570 eV) chose the structures. RPBE (510 eV) and PBEsol (510 eV) relaxed those again wherever they give a value, with no wider search. All are on r²SCAN+rVV10's lattice. In the DFT code each final energy had a search for lower electronic states with collinear spins, which doesn't try every magnetic order. There is no spin–orbit, zero-point or thermal term, and no vibrations were calculated. The free atom is in each method's lowest state, which needn't be the real atom's.", "search": "The learned potentials PET-MAD-S v1.6.0 and PET-OMat-S v1.0.0 (with D3) and a third one relaxed 594 random, grown and altered starts, some of them as deep as the lone adatom, and any that split or came within 4.3 Å of its periodic image was dropped. r²SCAN+rVV10 at 450 eV on a 2×2 k-mesh shifted off Γ began to relax 21 of their low structures, and went on with 2, of which 2 had the full settings. A potential also chose some of the relaxations' steps, but every structure here ends on DFT's own forces (at most 0.06 eV/Å, or 0.08 in the other relaxed methods). The lone adatom was relaxed from a structure that another search had found.", "definitions": "On the learned potentials most of this metal's clusters break bonds of this surface, so flat and heaped ones aren't compared. The energies are of the lowest structure that was met by relaxing clusters onto the surface, and include any reaction, so the binding against free atoms is only a lower bound. A positive binding is a gain.", "known_errors": "This method missed our own marks against measurements. In r²SCAN+rVV10, dimers' binding on metals had a median error of 47% (0.09 eV; always guessing the measured median gives 34%), too strong in 6 of 14, with the right sign in 10 of 11 changes over 0.1 eV. Lone atoms' binding, nearly all on metals, had a median error of 26% (0.53 eV; always guessing the measured median gives 15%), too strong in 21 of 26, with the right sign in 48 of 62 changes over 0.1 eV. Whether the flat cluster of six is the lower gave the observed wetting in 50 of 59 pairs, and wrongly said 'wets' in 9 and 'does not wet' in 0, while guessing that metals alone are wetted gets 50. No nitride, silica or passivated face was among these. A search of twice the effort from another seed, on 5 random pairs of this sort, ended over 0.1 eV lower for 3 of 10 structures and as much higher for 1 (by at most 0.6 eV, or 4% of that one's binding against free atoms).", "doubts": ["Some of these results are doubtful; see the notes after them."], "energies_eV": {"binding per atom, against lone adatoms": {"r²SCAN+rVV10": 0.44, "RPBE": 0.31, "PBEsol": 0.48}, "energy per atom over the bulk metal": {"r²SCAN+rVV10": -1.4, "RPBE": -1.21, "PBEsol": -1.44}, "binding per atom, against free atoms": {"r²SCAN+rVV10": 6.28, "RPBE": 6.02, "PBEsol": 7.26}}, "agreement_on_the_sign": {"binding per atom, against lone adatoms": "all 3 methods agree"}, "structures_in_r²SCAN+rVV10": {"surface_cell_ang": [[10.35, 0.0], [-5.17, 8.96]], "lowest": {"shape": "planar", "distances_between_neighbours_ang": [2.68, 2.68, 2.68], "each_atom's_nearest_in_the_slab_ang": ["H 1.93, H 1.93, N 1.97, N 1.97, N 2.05", "H 1.93, H 1.93, N 1.97, N 1.97, N 2.05", "H 1.93, H 1.93, N 1.97, N 1.97, N 2.05"], "heights_over_the_clean_slab's_highest_atom_but_H_ang": [1.19, 1.19, 1.19], "slab_bonds_parted": {"H–N": 3}, "largest_move_of_a_slab_atom_but_H_ang": 0.22, "bader_charge_e": 5.11, "atoms'_Hirshfeld_moments_muB": [0.0, 0.0, 0.0], "moment_of_the_cell_muB": 0.0, "work_function_eV": 3.06, "binding_within_the_cluster_lifted_off_and_frozen_eV": 3.28, "binding_of_that_frozen_cluster_to_the_slab_eV": 15.55, "distance_to_its_periodic_image_ang": 8.1, "atoms_from_its_middle_ang": ["Ti 0.77 1.34 0.00", "Ti 0.77 -1.34 0.00", "Ti -1.55 0.00 0.00"], "nearest_slab_atoms_ang": ["H -0.68 1.18 1.26", "H 1.36 0.00 1.26", "H -0.68 -1.18 1.26", "N 1.69 0.00 -1.12", "N -0.85 1.46 -1.12", "N -0.84 -1.46 -1.12", "N 1.67 2.89 -1.01", "N 1.67 -2.89 -1.01", "N -3.33 0.00 -1.01", "H 2.01 3.48 -0.24", "H 2.01 -3.48 -0.24", "H -4.01 0.00 -0.24", "Ti 0.00 0.00 -2.43", "Ti 2.61 -1.45 -2.26", "Ti -2.56 1.53 -2.26", "Ti 2.61 1.45 -2.26", "Ti -2.56 -1.53 -2.26", "Ti -0.05 2.99 -2.26", "Ti -0.05 -2.99 -2.26"]}}, "lone_adatom": {"binding_against_the_free_atom_eV": {"r²SCAN+rVV10": 5.84, "RPBE": 5.72, "PBEsol": 6.78}, "in_r²SCAN+rVV10": {"each_atom's_nearest_in_the_slab_ang": ["H 1.78, N 1.83, N 1.95, N 1.96"], "heights_over_the_clean_slab's_highest_atom_but_H_ang": [1.08], "slab_bonds_parted": {"H–N": 1}, "largest_move_of_a_slab_atom_but_H_ang": 0.18, "bader_charge_e": 1.89, "atoms'_Hirshfeld_moments_muB": [0.0], "moment_of_the_cell_muB": 0.0, "work_function_eV": 3.26}}, "free_atom's_unpaired_electrons": {"r²SCAN+rVV10": 4.0, "RPBE": 3.7, "PBEsol": 4.0}, "bulk_metal_cohesive_energy_eV": {"r²SCAN+rVV10": 4.88, "RPBE": 4.81, "PBEsol": 5.82}, "clean_slab_in_r²SCAN+rVV10": {"work_function_eV": 2.51}, "other_runs": "Those of the lone adatom, the clean slab and the other references are in this pair's record of two atoms, and each smaller cluster's in its own.", "notes_on_the_results": {"doubts": ["On the learned potentials, bonds of the slab parted under 91% of the clusters of four that were let down on it. Such structures are many, so a lower one may well have been missed, for the lone adatom too."]}, "run_times": ["relaxations with a learned potential, and not DFT, 2 runs (123 atoms): 12 to 17 s each on one shared H100.", "search for a cluster's structures on the learned potential PET-MAD-S v1.6.0 (123 atoms): 1,188 s on 8 vCPUs (AMD EPYC).", "search for a cluster's structures on the learned potential PET-OMat-S v1.0.0 (123 atoms): 865 s on 8 vCPUs (AMD EPYC).", "r²SCAN+rVV10 points of a first look at a cluster, in the DFT code, 4 runs (123 atoms): 204 to 268 s each on 16 vCPUs (AMD EPYC, AMD EPYC 9755, AMD EPYC 9R45).", "r²SCAN+rVV10 points of a first look at a cluster (first steps chosen on PET-OMat-S v1.0.0, corrected to them), in the DFT code, 5 runs (123 atoms): 158 to 301 s each on 16 vCPUs (AMD EPYC, AMD EPYC 9755, Intel Xeon).", "r²SCAN+rVV10 points of a first look at a cluster (first steps chosen on PET-MAD-S v1.6.0, corrected to them), in the DFT code, 3 runs (123 atoms): 227 to 843 s each on 16 vCPUs (AMD EPYC, Intel Xeon).", "r²SCAN+rVV10 points that relax a cluster, with the search for lower states (first steps chosen on PET-MAD-S v1.6.0, corrected to them), in the DFT code (123 atoms): 1,067 s on 32 vCPUs (AMD EPYC).", "search for a cluster's structures at the lone adatom's depth, on the learned potential PET-MAD-S v1.6.0, 4 runs (123 atoms): 76 to 206 s each on 16 vCPUs (Intel Xeon).", "search for a cluster's structures at the lone adatom's depth, on the learned potential PET-OMat-S v1.0.0, 4 runs (123 atoms): 82 to 143 s each on 16 vCPUs (AMD EPYC).", "r²SCAN+rVV10 points of a first look at a cluster (first steps chosen on PET-MAD-S v1.6.0, corrected to them), in the DFT code, 4 runs (123 atoms): 26 to 46 s each on one H100.", "r²SCAN+rVV10 points of a first look at a cluster (first steps chosen on PET-OMat-S v1.0.0, corrected to them), in the DFT code, 5 runs (123 atoms): 20 to 40 s each on one H100.", "r²SCAN+rVV10 points that relax a cluster, with the search for lower states (first steps chosen on PET-MAD-S v1.6.0, corrected to them), in the DFT code (123 atoms): 55 s on one H100.", "RPBE points that relax a cluster, with the search for lower states (first steps chosen on PET-MAD-S v1.6.0, corrected to them), in the DFT code (123 atoms): 36 s on one H100.", "PBEsol points that relax a cluster, with the search for lower states (first steps chosen on PET-MAD-S v1.6.0, corrected to them), in the DFT code (123 atoms): 42 s on one H100.", "r²SCAN+rVV10 single points of a cluster lifted off its slab, with the search for lower states, in the DFT code (3 atoms): 34 s on one H100."]}